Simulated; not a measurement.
{"formula": "SrVOF5", "space_group": "Pbcm", "property": "lattice thermal conductivity", "of": {"temperature_K": 300}, "method": {"name": "harmonic phonons by finite displacements in r²SCAN", "program": "Our DFT code for the forces and phonopy 4.13 for the interpolation, with our own scripts for the force constants and sums", "known_error": "In our tests of r²SCAN, 11 of 136 crystals with a measured structure had an imaginary mode, and in 7 crystals whose lowest mode was at 20i to 73i cm⁻¹, VASP's lay within 9 cm⁻¹ of it."}, "notes": ["Wavevectors q are in the reciprocal axes of the conventional cell.", "The remaining notes are on the crystal's structure and ground state.", "In our tests on thirteen oxides of pentavalent V, the gap in r²SCAN was from 13% narrower than the measured one to 30% wider, and more often wider."], "caution": "Some of these results are doubtful; see the notes after them.", "values": {"conductivity_W_per_m_K": null}, "structure": {"cell": {"a": 4.754, "b": 9.703, "c": 9.34}, "sites": [["Sr", "4c", 0.0039, 0.25, 0], ["V", "4d", 0.3953, 0.5487, 0.25], ["O", "4d", 0.3532, 0.9441, 0.25], ["F", "4d", 0.0515, 0.6883, 0.25], ["F", "8e", 0.1778, 0.0315, 0.6105], ["F", "8e", 0.5132, 0.6694, 0.1108]], "relaxed_in": "r²SCAN", "starting_structure": "a guess, made by putting other elements into another crystal's structure, and relaxing or resizing it with learned potentials"}, "ground_state": {"method": "r²SCAN", "program": "our DFT code", "energy_above_hull_meV_per_atom": 0, "magnetic_order": "none"}, "notes_on_the_results": {"notes": ["No conductivity was calculated, since the Boltzmann equation needs every phonon to be real.", "There are imaginary modes at 1 of the 8 wavevectors that were calculated. The lowest calculated mode is 35i cm⁻¹ at q = (1/2, 0, 0). It has 45% of its kinetic energy on F, 36% on O and 15% on V. O moves furthest. So the crystal would distort at 0 K, unless zero-point motion prevents it. Heat can make such a structure stable, which harmonic phonons can't show."]}, "run_times": {"this_property": ["Our DFT code, r²SCAN single point (32 atoms, 32 k-points): 34 s on 4 vCPUs (AMD EPYC).", "Our DFT code, r²SCAN single point, 118 runs: from 8 s (32 atoms, 32 k-points) to 35 s (64 atoms, 16 k-points) on 16 vCPUs (AMD EPYC), summing to 44 min.", "Our DFT code, r²SCAN DFPT permittivity and Born charges with their ground state (32 atoms, 24 k-points, further k-points of its own for the field's response): 39 s on 16 vCPUs (AMD EPYC).", "phonopy, phonon spectrum and thermal properties from given force constants (32 atoms): 22 s on 4 vCPUs (Intel Xeon).", "phonopy, phonon density of states from given force constants (32 atoms): 3 s on 4 vCPUs (Intel Xeon).", "Together these used 12 vCPU-hours."]}}